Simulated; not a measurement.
{"formula": "Nb7Au", "space_group": "P4/mmm", "property": "plasma frequency and Fermi velocity", "method": {"name": "r²SCAN", "program": "The DFT code and BoltzTraP2 26.3.1", "known_error": "In our tests on 28 metals, its plasma frequencies missed the measured ones by 13% in the median and were mostly too high, most of all in the magnets Fe and FeSn, at 1.7 and 2.6 times the measured."}, "notes": ["BoltzTraP2 interpolated the bands from 360 irreducible k-points. The sums over the Fermi surface are at 300 K, without spin–orbit coupling. The plasma frequency is Drude's, unscreened. All electrons are taken to have one mean free path λ, which isn't calculated. Correlations that make electrons heavier are left out."], "values": {"plasma_frequency_eV": 5.27, "rms_fermi_velocity_1e5_m_per_s": 4.74, "resistivity_times_mean_free_path_1e-16_ohm_m2": 9.26, "lowest_plasma_frequency_eV": 5.18, "highest_plasma_frequency_eV": 5.46, "resistivity_times_mean_free_path_along_best_axis_1e-16_ohm_m2": 8.37, "resistivity_times_mean_free_path_along_worst_axis_1e-16_ohm_m2": 9.77}, "structure": {"cell": {"a": 6.519, "c": 3.371}, "sites": [["Nb", "1a", 0, 0, 0], ["Nb", "2f", 0, 0.5, 0], ["Nb", "4k", 0.2443, 0.2443, 0.5], ["Au", "1c", 0.5, 0.5, 0]], "relaxed_in": "r²SCAN", "starting_structure": "a guess, made by putting other elements into another crystal's structure, and relaxing or resizing it with learned potentials"}, "ground_state": {"method": "r²SCAN", "program": "dft", "energy_above_hull_meV_per_atom": 0, "magnetic_order": "none"}, "notes_on_the_results": {"notes": ["The plasma frequency is 5.18 eV in the ab plane and 5.46 along c, with a root mean square of 5.27.", "The resistivity times λ is 9.77 × 10⁻¹⁶ Ω m² in the ab plane and 8.37 along c, with a harmonic mean of 9.26."]}, "run_times": {"this_property": ["r²SCAN single point with band energies, 2 runs (8 atoms, 300 k-points): 12 s (bands at 64 k-points) and 16 s (bands at 150 k-points) on 4 vCPUs (AMD EPYC).", "r²SCAN single point with band energies, 3 runs (8 atoms, 300 k-points): from 6 s (bands at 320 k-points) to 10 s (bands at 360 k-points) on 16 vCPUs (AMD EPYC), summing to 25 s.", "BoltzTraP2, band interpolation and Boltzmann transport, 3 runs (8 atoms, 8 bands): from 5 s (64 irreducible k-points) to 5 s (360 irreducible k-points) on 4 vCPUs (AMD EPYC), summing to 15 s.", "Together these used 9.5 vCPU-minutes."]}}